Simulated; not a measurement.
{"property": "how strain changes a point defect's energies", "host": "monoclinic ZrO2", "formula": "ZrO2", "defect": "Ag on a site of Zr", "symbol": "Ag_Zr", "method": "Plane-wave PAW DFT, in a supercell of 144 sites with one k-point away from Γ, Gaussian smearing of 0.01 eV and no symmetry, at 0 K and without vibrations, dispersion or spin–orbit coupling. Each charge starts from its own lowest site, structure and spin, which a search of many sites, rebonded shapes and random moves had found in r²SCAN and HSE06, without strain. HSE06 relaxed the atoms to 0.005 eV/Å without strain, and to 0.01 at each strain of the series. DD-r²SCAN and r²SCAN each moved the atoms again, without strain. Each method has its own lattice and elastic constants, and its cutoff's middle is 510 eV in HSE06, 570 eV in DD-r²SCAN and 570 eV in r²SCAN. DD-r²SCAN is a dielectric-dependent global hybrid on r²SCAN, whose 20.6% of exact exchange is the inverse of r²SCAN's optical permittivity. Each relaxed cell was searched for lower electronic states, with an open shell's net spin held. A strained one starts from the unstrained structure and magnetic order, so another form may come lower under strain. Dipoles come from the stress less the perfect supercell's, averaged over the defect's own symmetry. Charged formation energies have Kumagai and Oba's correction, with r²SCAN's static permittivity and its slope in the strain. Their dipoles take the band edge's own slope, in place of the program's estimated offset.", "known_error": "Against measurements, and as a share of their mean size, HSE06 missed the volumes of 12 dopants in Si, Ge, GaAs and diamond by 20% on average, the pressure shifts of 16 levels in Si, Ge, GaAs and InP by 19%, and the traceless dipoles of 6 defects in Si and diamond by 26%, with every clear sign right. Most of those levels' shifts are largely the band's own. No other host was checked, and so no oxide or nitride.", "definitions": "Strain and stress are positive in tension. The conventional cell's a lies along x and its b in the plane of x and y, and tensors are listed as xx, yy, zz, yz, xz and xy. The elastic dipole is minus the formation energy's slope in the strain, with the atoms' chemical potentials fixed. The relaxation volume is that energy's slope in the pressure, where 1 Å³ is 6.24 meV/GPa. It's the crystal's change of volume at a fixed number of sites. An atom's listed neighbours are only its nearest, and may leave out bonds that are over about a tenth longer. A charged defect's values depend on where its electrons go, and have the Fermi level tied to the valence band's top unless they name the conduction band. Where a strain splits either edge, dipoles and slopes take its mean, while the series takes the highest valence state and the lowest conduction one. Under biaxial strain the crystal is a film on the named plane with a free face, and under uniaxial stress a bar along the named direction with free sides, both by linear elasticity. The values hold only for the printed form and its copies under the host's symmetry. Any form on an unlike site or along an unlike bond wasn't strained, though it can lie close in energy and have slopes of the other sign.", "notes": ["By the search it can also take the charge 0, +1 and +2, at which it wasn't strained.", "All the methods share a supercell and k-point that needn't have the host's symmetry. Where an unpaired electron has nearly equal orbitals to choose from, that can pick one or turn the dipole."], "host_crystal": {"space_group": "P2_1/c", "a_b_c_Å": {"HSE06": [5.15, 5.197, 5.323], "DD-r²SCAN": [5.135, 5.199, 5.305], "r²SCAN": [5.153, 5.225, 5.33]}, "β_in_HSE06_degrees": 99.6, "volume_per_atom_Å3": {"HSE06": 11.71, "DD-r²SCAN": 11.65, "r²SCAN": 11.8}, "bulk_modulus_GPa": {"HSE06": 203, "DD-r²SCAN": 185, "r²SCAN": 176}, "elastic_constants_in_HSE06_GPa": {"C11": 344, "C12": 177, "C13": 107, "C15": 45, "C22": 393, "C23": 170, "C25": -6, "C33": 293, "C35": 1, "C44": 87, "C46": -10, "C55": 92, "C66": 130}, "band_gap_eV": {"HSE06": 5.3, "DD-r²SCAN": 6.02, "r²SCAN": 4.15}, "gap_under_pressure_meV_per_GPa": {"HSE06": -3.6, "DD-r²SCAN": 1.9, "r²SCAN": 0.8}, "dipole_to_add_per_unit_charge_for_the_conduction_band_in_HSE06_eV": [0.1, 3.7, -3.5, 0.0, -2.1, 0.0]}, "states": [{"charge": -1, "net_spin_μB": 0, "structure_in_HSE06": {"point_group_within_0.1_Å": "1", "in_words": "One Ag has 4 O at 1.94 to 2.01 Å, and lies 0.73 Å from a site of Zr, which in the perfect crystal has 7 neighbours at a mean 2.15 Å.", "nearest_atoms_Å": ["Ag 0.00 0.00 0.00", "O -1.49 0.95 -0.87", "O -0.88 -1.73 0.00", "O 0.99 1.54 0.77", "O 1.38 -1.06 1.01"]}, "Bader_charges_and_volumes_in_HSE06": "Ag +1.30 e and 13.4 Å³; the perfect host's O -1.36 e and 12.7 Å³; the perfect host's Zr +2.73 e and 9.8 Å³", "elastic_dipole_eV": {"HSE06": [5.0, 9.5, 0.4, 1.8, -1.6, 2.8], "DD-r²SCAN": [4.1, 8.4, -0.1, 1.7, -1.3, 2.7], "r²SCAN": [4.3, 8.3, 0.1, 1.6, -1.0, 2.6]}, "relaxation_volume_Å3": {"HSE06": 3.0, "DD-r²SCAN": 1.8, "r²SCAN": 2.1}, "relaxation_volume_with_the_Fermi_level_at_the_conduction_band_Å3": {"HSE06": 3.5, "DD-r²SCAN": 1.5, "r²SCAN": 2.0}, "slopes_of_the_formation_energy": {"meV_per_%_of_biaxial_strain": {"(0 0 1)": {"HSE06": -148, "DD-r²SCAN": -130, "r²SCAN": -129}}, "meV_per_%_of_strain_under_uniaxial_stress": {"[1 0 0]": {"HSE06": -20, "DD-r²SCAN": -11, "r²SCAN": -13}}}}, {"charge": -2, "net_spin_μB": 1, "structure_in_HSE06": {"point_group_within_0.04_Å": "1", "in_words": "One Ag has 4 O at 2.07 to 2.21 Å, and lies 0.49 Å from a site of Zr, which in the perfect crystal has 7 neighbours at a mean 2.15 Å. The largest moments, in μB, are 0.52 on Ag, 0.12 on O, 0.11 on O and 0.10 on O.", "nearest_atoms_Å": ["Ag 0.00 0.00 0.00", "O 1.63 1.03 0.74", "O 1.00 -1.79 -0.27", "O -0.96 1.55 -1.08", "O -1.39 -1.16 -1.27"]}, "Bader_charges_and_volumes_in_HSE06": "Ag +1.09 e and 14.4 Å³", "elastic_dipole_eV": {"HSE06": [13.4, 12.4, 1.5, -1.0, -0.1, -2.7], "DD-r²SCAN": [13.5, 11.3, 2.6, -0.9, 0.0, -2.6], "r²SCAN": [13.0, 10.8, 2.6, -1.0, 0.2, -2.4]}, "relaxation_volume_Å3": {"HSE06": 6.1, "DD-r²SCAN": 6.4, "r²SCAN": 6.5}, "relaxation_volume_with_the_Fermi_level_at_the_conduction_band_Å3": {"HSE06": 7.2, "DD-r²SCAN": 5.8, "r²SCAN": 6.3}, "slopes_of_the_formation_energy": {"meV_per_%_of_biaxial_strain": {"(0 0 1)": {"HSE06": -244, "DD-r²SCAN": -221, "r²SCAN": -212}}, "meV_per_%_of_strain_under_uniaxial_stress": {"[1 0 0]": {"HSE06": -83, "DD-r²SCAN": -84, "r²SCAN": -81}}}}, {"charge": -3, "net_spin_μB": 0, "structure_in_HSE06": {"point_group_within_0.1_Å": "1", "in_words": "One Ag has 3 O at 2.26 to 2.31 Å and 4 O at 2.47 to 2.52 Å, and lies on a site of Zr, which in the perfect crystal has 7 neighbours at a mean 2.15 Å. The host's other largest moves are O by 0.31 Å.", "nearest_atoms_Å": ["Ag 0.00 0.00 0.00", "O 1.94 1.08 0.42", "O 1.21 -1.79 -0.69", "O -0.77 1.55 -1.52", "O -1.26 1.63 1.36", "O -1.27 -1.26 -1.75", "O 0.79 -0.76 2.24", "O -1.78 -1.32 1.21"]}, "Bader_charges_and_volumes_in_HSE06": "Ag +0.70 e and 15.7 Å³", "elastic_dipole_eV": {"HSE06": [23.2, 16.0, 5.6, -0.3, 0.4, -1.2], "DD-r²SCAN": [23.8, 15.1, 7.5, -0.3, 0.4, -1.3], "r²SCAN": [22.3, 13.8, 6.8, -0.3, 0.5, -1.1]}, "relaxation_volume_Å3": {"HSE06": 11.0, "DD-r²SCAN": 12.5, "r²SCAN": 12.2}, "relaxation_volume_with_the_Fermi_level_at_the_conduction_band_Å3": {"HSE06": 12.8, "DD-r²SCAN": 11.6, "r²SCAN": 11.9}, "slopes_of_the_formation_energy": {"meV_per_%_of_biaxial_strain": {"(0 0 1)": {"HSE06": -338, "DD-r²SCAN": -312, "r²SCAN": -291}}, "meV_per_%_of_strain_under_uniaxial_stress": {"[1 0 0]": {"HSE06": -159, "DD-r²SCAN": -168, "r²SCAN": -158}}}}], "levels": [{"transition": "(-1/-2)", "above_the_valence_band_eV": {"HSE06": 2.07, "DD-r²SCAN": 2.36, "r²SCAN": 1.55}, "growth_of_its_distance_from_the_valence_band_meV_per_GPa": {"HSE06": 20, "DD-r²SCAN": 28, "r²SCAN": 27}, "growth_of_its_distance_from_the_conduction_band_meV_per_GPa": {"HSE06": -23, "DD-r²SCAN": -26, "r²SCAN": -27}}, {"transition": "(-2/-3)", "above_the_valence_band_eV": {"HSE06": 2.8, "DD-r²SCAN": 3.23, "r²SCAN": 2.22}, "growth_of_its_distance_from_the_valence_band_meV_per_GPa": {"HSE06": 31, "DD-r²SCAN": 38, "r²SCAN": 36}, "growth_of_its_distance_from_the_conduction_band_meV_per_GPa": {"HSE06": -34, "DD-r²SCAN": -37, "r²SCAN": -35}}], "agreement_of_the_methods": "Each of the defect's volumes and slopes has 3 methods. Of the 16 that aren't close to zero, they agree on every sign, and their range is a median 13% of the largest size. They agree on the order of the charges' volumes.", "series_in_HSE06": {"hydrostatic_pressure": {"volume_change_%": [-1.5, 0.0, 1.5], "pressure_GPa": [2.91, 0.0, -3.05], "band_gap_eV": [5.294, 5.296, 5.311], "charge_-1": {"change_in_formation_energy_meV": [51, 0, -65], "mean_distance_from_Ag_to_its_4_nearest_O_Å": [1.969, 1.974, 1.979]}, "charge_-2": {"change_in_formation_energy_meV": [124, 0, -116], "mean_distance_from_Ag_to_its_4_nearest_O_Å": [2.11, 2.118, 2.125]}, "charge_-3": {"change_in_formation_energy_meV": [221, 0, -207], "mean_distance_from_Ag_to_its_7_nearest_O_Å": [2.392, 2.404, 2.419]}, "(-1/-2)_above_the_valence_band_eV": [2.145, 2.072, 2.021], "(-2/-3)_above_the_valence_band_eV": [2.899, 2.802, 2.71]}, "biaxial_strain_on_(0 0 1)": {"strain_%": [-2.0, -1.0, 0.0, 1.0, 2.0], "stress_GPa": [-8.19, -4.09, 0.0, 3.97, 7.74], "volume_change_per_unit_strain": 1.05, "band_gap_eV": [5.553, 5.396, 5.296, 5.226, 5.17], "rise_of_the_valence_top_beyond_its_mean_slope_meV": [-42, -12, 0, -10, -36], "charge_-1": {"change_in_formation_energy_meV": [356, 163, 0, -138, -259], "mean_distance_from_Ag_to_its_4_nearest_O_Å": [1.957, 1.966, 1.974, 1.983, 1.992]}, "charge_-2": {"change_in_formation_energy_meV": [553, 264, 0, -230, -434], "mean_distance_from_Ag_to_its_4_nearest_O_Å": [2.119, 2.114, 2.118, 2.125, 2.134]}, "charge_-3": {"change_in_formation_energy_meV": [703, 356, 0, -324, -623], "mean_distance_from_Ag_to_its_7_nearest_O_Å": [2.375, 2.388, 2.404, 2.42, 2.436]}, "(-1/-2)_above_the_valence_band_eV": [2.268, 2.174, 2.072, 1.98, 1.897], "(-2/-3)_above_the_valence_band_eV": [2.952, 2.893, 2.802, 2.707, 2.614]}, "uniaxial_stress_along_[1 0 0]": {"strain_%": [-1.0, 0.0, 1.0], "stress_GPa": [-2.3, 0.0, 2.43], "volume_change_per_unit_strain": 0.47, "band_gap_eV": [5.296, 5.296, 5.285], "charge_-1": {"change_in_formation_energy_meV": [14, 0, -26], "mean_distance_from_Ag_to_its_4_nearest_O_Å": [1.973, 1.974, 1.975]}, "charge_-2": {"change_in_formation_energy_meV": [80, 0, -89], "mean_distance_from_Ag_to_its_4_nearest_O_Å": [2.114, 2.118, 2.122]}, "charge_-3": {"change_in_formation_energy_meV": [155, 0, -166], "mean_distance_from_Ag_to_its_7_nearest_O_Å": [2.401, 2.404, 2.407]}, "(-1/-2)_above_the_valence_band_eV": [2.138, 2.072, 2.009], "(-2/-3)_above_the_valence_band_eV": [2.877, 2.802, 2.724]}}, "run_times": ["HSE06 relaxation and search for lower states of the perfect supercell, in the DFT code (144 atoms): 37 s on one H200.", "HSE06 relaxation and search for lower states, in the DFT code, 3 runs (144 atoms): 1,668 to 2,746 s each on 16 vCPUs (Intel Xeon).", "HSE06 relaxations and searches for lower states under strain of the perfect supercell, in the DFT code, 2 runs (144 atoms): 54 to 107 s each on one H100.", "HSE06 relaxations and searches for lower states under strain of the perfect supercell, in the DFT code (144 atoms): 51 s on one H200.", "HSE06 relaxations and searches for lower states under strain, in the DFT code, 3 runs (144 atoms): 229 to 271 s each on one H100.", "DD-r²SCAN relaxation and search for lower states of the perfect supercell, in the DFT code (144 atoms): 49 s on one H200.", "DD-r²SCAN relaxation and search for lower states, in the DFT code, 3 runs (144 atoms): 46 to 47 s each on one H100.", "r²SCAN relaxation and search for lower states of the perfect supercell, in the DFT code (144 atoms): 147 s on 8 vCPUs (AMD EPYC).", "r²SCAN relaxation and search for lower states, in the DFT code, 3 runs (144 atoms): 283 to 708 s each on 8 vCPUs (Intel Xeon)."]}